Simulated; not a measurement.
{"formula": "K3GdAt6", "space_group": "C2", "property": "magnetic ground state among collinear orders", "method": {"name": "r²SCAN+rVV10", "program": "dft", "known_error": "On compounds whose moments are Gd's in our tests, it told rightly whether a magnet has a net moment or is an antiferromagnet in 74 of 88, and gave a net moment to 14 of the 68 antiferromagnets."}, "notes": ["The moments are spins alone, and a site's is that within a sphere whose radius is about 0.4 of its atom's shortest bond.", "The values with spin–orbit coupling rest on a further run, with no atom moved and the spins started along c. All the others leave it out.", "Nearly all the compounds of At from which the hull is built are copies of like elements' compounds, so a missing competing phase is likelier than usual.", "Spin–orbit coupling, left out unless a result names it, is strong in At. In our r²SCAN tests it raised four astatides' formation energies by 0.2 eV per At atom, lowered KAtF₄'s by as much, and narrowed the astatides' gaps by up to 0.9 eV.", "The gap in r²SCAN+rVV10 is typically 20 to 30% too narrow, by our tests.", "With spin–orbit coupling a gap in r²SCAN+rVV10 is usually too narrow, so it needn't be nearer the real one than the gap without."], "caution": "Some of these results are doubtful; see the notes after them.", "structure": {"cell": {"a": 8.611, "b": 14.728, "c": 8.3, "beta": 111.3}, "sites": [["K", "2a", 0, 0, 0], ["K", "2a", 0, 0.333, 0], ["K", "2b", 0, 0.8474, 0.5], ["Gd", "2a", 0, 0.6664, 0], ["At", "4c", 0.2128, 0.6636, 0.7592], ["At", "4c", 0.2401, 0.8146, 0.2429], ["At", "4c", 0.2337, 0.5185, 0.2477]], "relaxed_in": "r²SCAN+rVV10", "starting_structure": "a guess, made by putting other elements into another crystal's structure, with its cell estimated from like compounds, by learned potentials and a fit to DFT's volumes"}, "values": {"magnetic_order": "ferromagnetic", "kind_of_order_is_decided_in_this_method": false, "net_moment_μB_per_formula_unit": 7.0, "magnetisation_T": 0.17, "site_moments_μB": {"Gd": 7.03}, "with_spin_orbit": {"sizes_of_spin_moments_μB": {"Gd": 7.0}, "net_spin_moment_μB_per_formula_unit": 6.99}, "without_it_on_the_same_k_points": {"sizes_of_spin_moments_μB": {"Gd": 7.02}, "net_spin_moment_μB_per_formula_unit": 7.0}, "list_of_orders": [{"order": "spins opposed in all of the Gd–Gd pairs at 8.30 Å and all at 8.53 Å", "energy_meV_per_magnetic_atom": -0.1}, {"order": "spins opposed in none of the Gd–Gd pairs at 8.30 Å and half at 8.53 Å", "energy_meV_per_magnetic_atom": -0.1}, {"order": "spins opposed in all of the Gd–Gd pairs at 8.30 Å and half at 8.53 Å", "energy_meV_per_magnetic_atom": -0.1}, {"order": "spins opposed in all of the Gd–Gd pairs at 8.30 Å and none at 8.53 Å", "energy_meV_per_magnetic_atom": 0.0}, {"order": "parallel spins", "energy_meV_per_magnetic_atom": 0}]}, "ground_state": {"method": "r²SCAN+rVV10", "program": "dft", "energy_above_hull_meV_per_atom": 39}, "notes_on_the_results": {"notes": ["By their coarse meshes of k-points, the list's energies can be several meV off.", "The magnetic order is undecided, since the lowest states are too close to rank with confidence. One of them has opposed spins and no net moment, and the values are for another. The spins lie 8.3 Å or more apart and hardly couple, so they would be paramagnetic at all but the lowest temperatures.", "This is the lowest state found from six collinear starts. The list's distances and energies, per Gd, are from rougher runs with fewer k-points, on the structure relaxed from parallel spins. With the full k-points, and relaxed only where that promised a gain, the best other state lies within 0.1 meV per Gd of it. The list leaves out further states, from 0.0 up."]}}